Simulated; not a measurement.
{"property": "how strain changes a point defect's energies", "host": "monoclinic ZrO2", "formula": "ZrO2", "defect": "Cu on a site of Zr", "symbol": "Cu_Zr", "method": "Plane-wave PAW DFT, in a supercell of 144 sites with one k-point away from Γ, Gaussian smearing of 0.01 eV and no symmetry, at 0 K and without vibrations, dispersion or spin–orbit coupling. Each charge starts from its own lowest site, structure and spin, which a search of many sites, rebonded shapes and random moves had found in r²SCAN and HSE06, without strain. HSE06 relaxed the atoms to 0.005 eV/Å without strain, and to 0.01 at each strain of the series. DD-r²SCAN and r²SCAN each moved the atoms again, without strain. Each method has its own lattice and elastic constants, and its cutoff's middle is 510 eV in HSE06, 570 eV in DD-r²SCAN and 570 eV in r²SCAN. DD-r²SCAN is a dielectric-dependent global hybrid on r²SCAN, whose 20.6% of exact exchange is the inverse of r²SCAN's optical permittivity. Each relaxed cell was searched for lower electronic states, with an open shell's net spin held. A strained one starts from the unstrained structure and magnetic order, so another form may come lower under strain. Dipoles come from the stress less the perfect supercell's, averaged over the defect's own symmetry. Charged formation energies have Kumagai and Oba's correction, with r²SCAN's static permittivity and its slope in the strain. Their dipoles take the band edge's own slope, in place of the program's estimated offset.", "known_error": "Against measurements, and as a share of their mean size, HSE06 missed the volumes of 12 dopants in Si, Ge, GaAs and diamond by 20% on average, the pressure shifts of 16 levels in Si, Ge, GaAs and InP by 19%, and the traceless dipoles of 6 defects in Si and diamond by 26%, with every clear sign right. Most of those levels' shifts are largely the band's own. No other host was checked, and so no oxide or nitride.", "definitions": "Strain and stress are positive in tension. The conventional cell's a lies along x and its b in the plane of x and y, and tensors are listed as xx, yy, zz, yz, xz and xy. The elastic dipole is minus the formation energy's slope in the strain, with the atoms' chemical potentials fixed. The relaxation volume is that energy's slope in the pressure, where 1 Å³ is 6.24 meV/GPa. It's the crystal's change of volume at a fixed number of sites. An atom's listed neighbours are only its nearest, and may leave out bonds that are over about a tenth longer. A charged defect's values depend on where its electrons go, and have the Fermi level tied to the valence band's top unless they name the conduction band. Where a strain splits either edge, dipoles and slopes take its mean, while the series takes the highest valence state and the lowest conduction one. Under biaxial strain the crystal is a film on the named plane with a free face, and under uniaxial stress a bar along the named direction with free sides, both by linear elasticity. The values hold only for the printed form and its copies under the host's symmetry. Any form on an unlike site or along an unlike bond wasn't strained, though it can lie close in energy and have slopes of the other sign.", "notes": ["At the charge -1: Another spin lay close in the search, so the spin is uncertain.", "By the search it can also take the charge 0, +1 and +2, at which it wasn't strained.", "All the methods share a supercell and k-point that needn't have the host's symmetry. Where an unpaired electron has nearly equal orbitals to choose from, that can pick one or turn the dipole."], "host_crystal": {"space_group": "P2_1/c", "a_b_c_Å": {"HSE06": [5.15, 5.197, 5.323], "DD-r²SCAN": [5.135, 5.199, 5.305], "r²SCAN": [5.153, 5.225, 5.33]}, "β_in_HSE06_degrees": 99.6, "volume_per_atom_Å3": {"HSE06": 11.71, "DD-r²SCAN": 11.65, "r²SCAN": 11.8}, "bulk_modulus_GPa": {"HSE06": 203, "DD-r²SCAN": 185, "r²SCAN": 176}, "elastic_constants_in_HSE06_GPa": {"C11": 344, "C12": 177, "C13": 107, "C15": 45, "C22": 393, "C23": 170, "C25": -6, "C33": 293, "C35": 1, "C44": 87, "C46": -10, "C55": 92, "C66": 130}, "band_gap_eV": {"HSE06": 5.3, "DD-r²SCAN": 6.02, "r²SCAN": 4.15}, "gap_under_pressure_meV_per_GPa": {"HSE06": -3.6, "DD-r²SCAN": 1.9, "r²SCAN": 0.8}, "dipole_to_add_per_unit_charge_for_the_conduction_band_in_HSE06_eV": [0.1, 3.7, -3.5, 0.0, -2.1, 0.0]}, "states": [{"charge": -1, "net_spin_μB": 0, "structure_in_HSE06": {"point_group_within_0.1_Å": "1", "in_words": "One Cu has 4 O at 1.80 to 1.89 Å, and lies 0.80 Å from a site of Zr, which in the perfect crystal has 7 neighbours at a mean 2.15 Å.", "nearest_atoms_Å": ["Cu 0.00 0.00 0.00", "O 0.88 -1.57 0.01", "O 1.36 0.90 0.85", "O -0.94 1.45 -0.66", "O -1.32 -1.00 -0.90"]}, "Bader_charges_and_volumes_in_HSE06": "Cu +1.40 e and 9.3 Å³; the perfect host's O -1.36 e and 12.7 Å³; the perfect host's Zr +2.73 e and 9.8 Å³", "elastic_dipole_eV": {"HSE06": [-1.7, 1.3, -2.7, -2.2, -4.1, -1.8], "DD-r²SCAN": [-3.1, -0.1, -3.4, -2.1, -4.0, -1.8], "r²SCAN": [-2.6, 0.0, -3.0, -2.1, -3.7, -1.7]}, "relaxation_volume_Å3": {"HSE06": -0.8, "DD-r²SCAN": -1.8, "r²SCAN": -1.6}, "relaxation_volume_with_the_Fermi_level_at_the_conduction_band_Å3": {"HSE06": -0.2, "DD-r²SCAN": -2.1, "r²SCAN": -1.7}, "slopes_of_the_formation_energy": {"meV_per_%_of_biaxial_strain": {"(0 0 1)": {"HSE06": -38, "DD-r²SCAN": -16, "r²SCAN": -18}}, "meV_per_%_of_strain_under_uniaxial_stress": {"[1 0 0]": {"HSE06": -2, "DD-r²SCAN": 7, "r²SCAN": 4}}}}, {"charge": -2, "net_spin_μB": 1, "structure_in_HSE06": {"point_group_within_0.04_Å": "1", "in_words": "One Cu has 4 O at 1.90 to 2.10 Å, and lies 0.65 Å from a site of Zr, which in the perfect crystal has 7 neighbours at a mean 2.15 Å. The largest moments, in μB, are 0.74 on Cu.", "nearest_atoms_Å": ["Cu 0.00 0.00 0.00", "O 0.93 -1.65 -0.16", "O 1.46 0.97 0.82", "O -0.97 1.46 -0.87", "O -1.40 -1.12 -1.08"]}, "Bader_charges_and_volumes_in_HSE06": "Cu +1.29 e and 10.1 Å³", "elastic_dipole_eV": {"HSE06": [6.2, 4.1, -2.3, -0.8, -2.3, -1.8], "DD-r²SCAN": [6.1, 2.7, -1.0, -0.8, -2.4, -1.7], "r²SCAN": [5.5, 2.4, -1.1, -0.9, -2.3, -1.6]}, "relaxation_volume_Å3": {"HSE06": 1.9, "DD-r²SCAN": 2.4, "r²SCAN": 2.2}, "relaxation_volume_with_the_Fermi_level_at_the_conduction_band_Å3": {"HSE06": 3.0, "DD-r²SCAN": 1.8, "r²SCAN": 2.0}, "slopes_of_the_formation_energy": {"meV_per_%_of_biaxial_strain": {"(0 0 1)": {"HSE06": -134, "DD-r²SCAN": -108, "r²SCAN": -99}}, "meV_per_%_of_strain_under_uniaxial_stress": {"[1 0 0]": {"HSE06": -61, "DD-r²SCAN": -63, "r²SCAN": -58}}}}, {"charge": -3, "net_spin_μB": 0, "structure_in_HSE06": {"point_group_within_0.1_Å": "1", "in_words": "One Cu has 3 O at 1.98 to 2.01 Å, and lies 0.70 Å from a site of Zr, which in the perfect crystal has 7 neighbours at a mean 2.15 Å.", "nearest_atoms_Å": ["Cu 0.00 0.00 0.00", "O -1.47 1.00 -0.90", "O -0.79 -1.80 0.19", "O 1.11 1.36 0.97"]}, "Bader_charges_and_volumes_in_HSE06": "Cu +0.76 e and 12.2 Å³", "elastic_dipole_eV": {"HSE06": [17.6, 8.4, 1.7, 0.3, -0.1, -0.6], "DD-r²SCAN": [18.2, 7.1, 4.3, 0.3, -0.4, -0.6], "r²SCAN": [17.3, 6.1, 4.6, 0.3, -0.7, -1.2]}, "relaxation_volume_Å3": {"HSE06": 7.1, "DD-r²SCAN": 9.0, "r²SCAN": 9.4}, "relaxation_volume_with_the_Fermi_level_at_the_conduction_band_Å3": {"HSE06": 8.8, "DD-r²SCAN": 8.1, "r²SCAN": 9.0}, "slopes_of_the_formation_energy": {"meV_per_%_of_biaxial_strain": {"(0 0 1)": {"HSE06": -245, "DD-r²SCAN": -211, "r²SCAN": -191}}, "meV_per_%_of_strain_under_uniaxial_stress": {"[1 0 0]": {"HSE06": -141, "DD-r²SCAN": -151, "r²SCAN": -148}}}}], "levels": [{"transition": "(-1/-2)", "above_the_valence_band_eV": {"HSE06": 1.43, "DD-r²SCAN": 1.71, "r²SCAN": 1.23}, "growth_of_its_distance_from_the_valence_band_meV_per_GPa": {"HSE06": 17, "DD-r²SCAN": 26, "r²SCAN": 24}, "growth_of_its_distance_from_the_conduction_band_meV_per_GPa": {"HSE06": -20, "DD-r²SCAN": -24, "r²SCAN": -23}}, {"transition": "(-2/-3)", "above_the_valence_band_eV": {"HSE06": 4.17, "DD-r²SCAN": 4.78, "r²SCAN": 3.31}, "growth_of_its_distance_from_the_valence_band_meV_per_GPa": {"HSE06": 33, "DD-r²SCAN": 41, "r²SCAN": 44}, "growth_of_its_distance_from_the_conduction_band_meV_per_GPa": {"HSE06": -36, "DD-r²SCAN": -39, "r²SCAN": -44}}], "agreement_of_the_methods": "Each of the defect's volumes and slopes has 3 methods. Of the 15 that aren't close to zero, they agree on every sign, and their range is a median 24% of the largest size. They agree on the order of the charges' volumes.", "series_in_HSE06": {"hydrostatic_pressure": {"volume_change_%": [-1.5, 0.0, 1.5], "pressure_GPa": [2.91, 0.0, -3.05], "band_gap_eV": [5.294, 5.296, 5.311], "charge_-1": {"change_in_formation_energy_meV": [-23, 0, 5], "mean_distance_from_Cu_to_its_4_nearest_O_Å": [1.84, 1.845, 1.85]}, "charge_-2": {"change_in_formation_energy_meV": [44, 0, -35], "mean_distance_from_Cu_to_its_4_nearest_O_Å": [1.964, 1.971, 1.978]}, "charge_-3": {"change_in_formation_energy_meV": [155, 0, -128], "mean_distance_from_Cu_to_its_3_nearest_O_Å": [2.003, 1.99, 1.991]}, "(-1/-2)_above_the_valence_band_eV": [1.492, 1.425, 1.385], "(-2/-3)_above_the_valence_band_eV": [4.279, 4.168, 4.075]}, "biaxial_strain_on_(0 0 1)": {"strain_%": [-2.0, -1.0, 0.0, 1.0, 2.0], "stress_GPa": [-8.19, -4.09, 0.0, 3.97, 7.74], "volume_change_per_unit_strain": 1.05, "band_gap_eV": [5.553, 5.396, 5.296, 5.226, 5.17], "rise_of_the_valence_top_beyond_its_mean_slope_meV": [-42, -12, 0, -10, -36], "charge_-1": {"change_in_formation_energy_meV": [118, 49, 0, -31, -54], "mean_distance_from_Cu_to_its_4_nearest_O_Å": [1.827, 1.836, 1.845, 1.853, 1.862]}, "charge_-2": {"change_in_formation_energy_meV": [336, 154, 0, -120, -218], "mean_distance_from_Cu_to_its_4_nearest_O_Å": [1.958, 1.964, 1.971, 1.98, 1.99]}, "charge_-3": {"change_in_formation_energy_meV": [540, 264, 0, -229, -436], "mean_distance_from_Cu_to_its_3_nearest_O_Å": [1.983, 1.977, 1.99, 2.008, 2.029]}, "(-1/-2)_above_the_valence_band_eV": [1.644, 1.53, 1.425, 1.336, 1.261], "(-2/-3)_above_the_valence_band_eV": [4.372, 4.278, 4.168, 4.059, 3.95]}, "uniaxial_stress_along_[1 0 0]": {"strain_%": [-1.0, 0.0, 1.0], "stress_GPa": [-2.3, 0.0, 2.43], "volume_change_per_unit_strain": 0.47, "band_gap_eV": [5.296, 5.296, 5.285], "charge_-1": {"change_in_formation_energy_meV": [-4, 0, -8], "mean_distance_from_Cu_to_its_4_nearest_O_Å": [1.843, 1.845, 1.846]}, "charge_-2": {"change_in_formation_energy_meV": [59, 0, -65], "mean_distance_from_Cu_to_its_4_nearest_O_Å": [1.968, 1.971, 1.974]}, "charge_-3": {"change_in_formation_energy_meV": [139, 0, -148], "mean_distance_from_Cu_to_its_3_nearest_O_Å": [1.994, 1.99, 1.988]}, "(-1/-2)_above_the_valence_band_eV": [1.487, 1.425, 1.368], "(-2/-3)_above_the_valence_band_eV": [4.249, 4.168, 4.086]}}, "run_times": ["HSE06 relaxation and search for lower states of the perfect supercell, in the DFT code (144 atoms): 37 s on one H200.", "HSE06 relaxation and search for lower states, in the DFT code, 3 runs (144 atoms): 29 to 37 s each on one H200.", "HSE06 relaxations and searches for lower states under strain of the perfect supercell, in the DFT code, 2 runs (144 atoms): 54 to 107 s each on one H100.", "HSE06 relaxations and searches for lower states under strain of the perfect supercell, in the DFT code (144 atoms): 51 s on one H200.", "HSE06 relaxations and searches for lower states under strain, in the DFT code, 3 runs (144 atoms): 175 to 247 s each on one H200.", "DD-r²SCAN relaxation and search for lower states of the perfect supercell, in the DFT code (144 atoms): 49 s on one H200.", "DD-r²SCAN relaxation and search for lower states, in the DFT code, 3 runs (144 atoms): 41 to 51 s each on one H200.", "r²SCAN relaxation and search for lower states of the perfect supercell, in the DFT code (144 atoms): 147 s on 8 vCPUs (AMD EPYC).", "r²SCAN relaxation and search for lower states, in the DFT code, 3 runs (144 atoms): 249 to 451 s each on 8 vCPUs (AMD EPYC, Intel Xeon)."]}